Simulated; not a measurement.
{"material": "Fd-3m Pd₁₃Te₃(110) on F-43m CdSe(110)", "family": "metals on semiconductors and insulators", "design": {"substrate": "CdSe F-43m", "film": "Pd13Te3", "fit": 1}, "method": "One abrupt interface between two stoichiometric slabs in vacuum, at 0 K, with the film strained to the substrate. Indices are on the axes of each space group's standard setting. Each crystal was relaxed beforehand in r²SCAN+rVV10 in VASP. The learned potential PET-MAD ranked its faces and endings, and with D3 chose the arrangement, and but for magnetic metals and some other magnets set the film's thinning and inner displacements and each slab's far face, which DFT holds as they are. r²SCAN+rVV10 in our DFT code (PAW, 480 eV, dipole correction) relaxed up to 6 Å on each side of the interface, and the same atoms of each slab alone, for up to three pairs of endings. The values are those of the pair with the highest work of separation less the cost of its two cuts, which is the potential's less what the bare slabs gain in DFT. Band edges are those of the unstrained bulk crystals in HSE06, plus any spin–orbit shift from r²SCAN in VASP, lined up by the atoms' potentials in each slab's middle, and followed to the interface along any field there.", "check_against_measurements": {"summary": "The barriers were compared with published measurements on 249 pairs, whatever face was measured and with a pair's two barriers related by its measured gap, and were 0.45 eV off for electrons and 0.53 for holes (root mean square), with the largest misses on wide gaps. Their differences between two substrates under one metal beat predicting none, though for electrons only narrowly without the gaps of over 5 eV, but those between two metals on one substrate didn't: they were 0.44 eV off against 0.38, though 70% of those measured at 0.2 eV or more had the right sign. The works were compared with those of 62 pairs, mostly from liquid drops on ceramics or glass and then raised by 28% (the median by which the solid metals' calculated surface energies exceed their liquids' measured surface tensions), and were 0.76 J/m² too high on average, most of all on nitrides, SiC and diamond, and their differences were worse than predicting none (1.04 against 0.54 J/m²). The dipole is unchecked. Where two metals' barriers were calculated to differ by 0.65 eV or more, the measured difference was typically a third of that, so a ranking of metals is the calculation's, and may not hold in real contacts. The 25 electron barriers that were calculated at 0.6 eV or less, with 1.5 eV or more for holes, were 0.5 eV too low on average. About a fifth of the library was added after this comparison: most of its magnets, ordered alloys and semimetals, every crystal of over 24 atoms, and those with Pr, Nd or a noble gas. Eleven electron barriers with those metals, seven of them Cr's, were then 0.77 eV off, or 0.43 without Cr on BN, which was 2.2 eV too low. Three more were stopped unfinished.", "properties": {"electron barrier": {"bar": "missed, with an error in a change of substrate of 0.63 eV, against a bar of 0.40 and 1.31 for predicting no change", "least_change_taken_as_resolved": "0.65 eV"}, "hole barrier": {"bar": "missed, with an error in a change of substrate of 0.80 eV, against a bar of 0.40 and 1.71 for predicting no change", "least_change_taken_as_resolved": "0.8 eV"}}, "failed": {"a barrier's change between two metals on one substrate": "an error of 0.44 eV, against a bar of 0.40 and 0.38 for predicting no change", "work of separation": "an error in a change of 1.04 J/m², against a bar of 0.45 and 0.54 for predicting no change"}}, "known_limit": "Against measurements of liquid metals on crystals with a gap, this method's works of separation did worse than predicting no change. They are those of ideal, clean faces, and can be many times the measured ones, above all on diamond, SiC and nitrides. Our DFT code often warns that a k-mesh, which is shifted off Γ, lacks the crystal's symmetry. For 107 bulk crystals with that warning, the HSE06 gaps were within 0.1 eV of VASP's. Its effect on the slabs is untested.", "warnings": ["Only those faces of Pd₁₃Te₃ that have small cells were tried, so it may have one of lower energy.", "Nothing tests how far the two crystals would react in time, or whether this interface could be grown. Other faces, endings or oxygen contents can give very different values."], "caution": "Some of these results are doubtful; see the notes after them.", "substrate": {"formula": "CdSe", "space_group": "F-43m", "lattice_lengths_A": [6.111, 6.111, 6.111], "face": "(110)", "cells_in_the_ending": 1, "outer_planes_before_relaxing": "CdSe, CdSe at 2.2 Å", "on_the_relaxed_bare_face": "each element's outermost atom lies at a depth of 0.0 Å for Se and 0.7 Å for Cd", "hse06_gap_eV": 1.39, "r2scan_rvv10_gap_without_spin_orbit_coupling_eV": 1.01, "spin_orbit_coupling_included": true, "bare_ionisation_energy_eV": 6.18, "bare_electron_affinity_eV": 4.79}, "film": {"formula": "Pd13Te3", "space_group": "Fd-3m", "lattice_lengths_A": [12.745, 12.745, 12.745], "face": "(110)", "cells_in_the_ending": 1, "outer_planes_before_relaxing": "Pd₈Te₂, Pd₆ at 0.3 Å, Pd₁₂Te₄ at 2.4 Å", "on_the_relaxed_bare_face": "each element's outermost atom lies at a depth of 0.0 Å for Te and 0.9 Å for Pd", "note": "The lattice lengths are the unstrained crystal's, and the bare levels the strained film's.", "bare_work_function_eV": 5.07}, "fit": "1 cell of Pd₁₃Te₃(110) on 4 of CdSe(110), with [1-10] along [1-10], in 105.6 Å² and 184 atoms; the film is strained by −4.1% and −4.1% in the plane and +4.6% along its normal", "values": {"electron_barrier_eV": 0.06, "hole_barrier_eV": 1.34, "work_of_separation_J_per_m2": 1.27, "shortest_distance_across_A": 2.46, "interface_dipole_eV": 0.22}, "standard_errors": {"electron_barrier_eV": 0.2, "hole_barrier_eV": 0.2, "interface_dipole_eV": 0.2}, "definitions": {"electron_barrier_eV": "The substrate's conduction edge less the Fermi level.", "hole_barrier_eV": "The Fermi level less the substrate's valence edge.", "work_of_separation_J_per_m2": "The energy to part the interface into two relaxed slabs, with the film still strained.", "shortest_distance_across_A": "The shortest distance between an atom of the substrate and one of the film.", "interface_dipole_eV": "How far joining raises the film's levels against the substrate's, from where a common vacuum level puts them.", "standard_errors": "Rough allowances for tied endings, a field in a slab, charge in r²SCAN's bands or a semimetal's gap on the k-mesh. They aren't statistical, and leave out the method's own error."}, "search": ["the learned potential PET-MAD, with D3's dispersion, relaxed 32 placings of 2 pairs of endings, and has a work of separation of 1.39 J/m² for this one", "CdSe ends, before relaxing and in one cell of its face, in CdSe, CdSe at 2.2 Å", "Pd₁₃Te₃ ends, before relaxing and in one cell of its face, in Pd₈Te₂, Pd₆ at 0.3 Å, Pd₁₂Te₄ at 2.4 Å"], "other_endings": ["in the same DFT with Pd₁₃Te₃ ending in Pd₁₂Te₄, Pd₈Te₂ at 2.2 Å, Pd₆ at 2.4 Å, which ranks 0.38 J/m² behind: electron barrier 0.06 eV, hole barrier 1.33 eV, dipole −0.13 eV and work of separation 0.90 J/m², with a bare work function of 4.72 eV for Pd₁₃Te₃ and Pd–Se nearest across (its joined cell's furthest atom, of Pd, moved 1.00 Å; less sure, for charge in r²SCAN's own bands)"], "bonding": "shortest distance across 2.46 Å (Pd–Se, the film's atom first); contacts within 1.17 times their covalent radii and 0.7 Å of both atoms' shortest: Pd–Se 9.5 per nm² at 2.46–2.90 Å, Pd–Cd 15.1 per nm² at 2.61–3.20 Å, Te–Cd 0.9 per nm² at 3.27 Å", "structure": {"cell_A": [[8.642, 0.0, 0.0], [0.0, 12.222, 0.0], [0.0, 0.0, 50.4]], "symbols": "Cd Se Cd Se Cd Se Cd Se Cd Se Cd Se Cd Se Cd Se Cd Se Cd Se Cd Se Cd Se Cd Se Cd Se Cd Se Cd Se Cd Se Cd Se Cd Se Cd Se Cd Se Cd Se Cd Se Cd Se Cd Se Cd Se Cd Se Cd Se Cd Se Cd Se Cd Se Cd Se Cd Se Cd Se Cd Se Cd Se Cd Se Cd Se Cd Se Cd Se Cd Se Cd Se Cd Se Cd Se Pd Pd Pd Pd Pd Pd Pd Pd Pd Pd Pd Pd Te Te Te Te Pd Pd Pd Pd Pd Pd Pd Pd Te Te Pd Pd Pd Pd Pd Pd Pd Pd Pd Pd Pd Pd Pd Pd Pd Pd Pd Pd Te Te Te Te Pd Pd Pd Pd Pd Pd Pd Pd Te Te Pd Pd Pd Pd Pd Pd Pd Pd Pd Pd Pd Pd Pd Pd Pd Pd Pd Pd Te Te Te Te Pd Pd Pd Pd Pd Pd Pd Pd Te Te Pd Pd Pd Pd Pd Pd", "substrate_atoms": 88, "positions_from_the_learned_potential_A": [[0.0, 0.48, 7.59], [2.17, 1.69, 6.86], [2.17, 3.07, 9.08], [0.0, 4.6, 9.25], [0.01, 0.04, 11.41], [2.16, 1.57, 11.32], [2.16, 3.06, 13.51], [0.0, 4.58, 13.51], [0.0, 0.0, 15.67], [2.16, 1.53, 15.67], [2.16, 3.06, 17.83], [0.0, 4.58, 17.83], [0.0, 0.0, 19.99], [2.16, 1.53, 19.99], [2.16, 3.06, 22.15], [0.0, 4.58, 22.15], [8.62, 0.01, 24.3], [2.14, 1.53, 24.32], [2.05, 3.14, 26.39], [8.59, 4.69, 26.53], [0.47, 11.69, 28.77], [2.14, 1.67, 28.61], [0.0, 6.59, 7.59], [2.17, 7.8, 6.86], [2.17, 9.18, 9.08], [0.0, 10.71, 9.25], [0.01, 6.15, 11.41], [2.16, 7.68, 11.32], [2.16, 9.17, 13.51], [0.0, 10.69, 13.51], [0.0, 6.11, 15.67], [2.16, 7.64, 15.67], [2.16, 9.17, 17.83], [0.0, 10.69, 17.83], [0.0, 6.11, 19.99], [2.16, 7.64, 19.99], [2.16, 9.17, 22.15], [0.0, 10.69, 22.15], [8.62, 6.11, 24.29], [2.16, 7.6, 24.29], [2.21, 9.07, 26.45], [0.09, 10.63, 26.43], [8.61, 6.42, 28.5], [2.36, 7.6, 28.72], [4.33, 0.48, 7.59], [6.49, 1.69, 6.86], [6.49, 3.07, 9.08], [4.32, 4.6, 9.25], [4.33, 0.04, 11.41], [6.49, 1.57, 11.32], [6.48, 3.06, 13.51], [4.32, 4.58, 13.51], [4.32, 0.0, 15.67], [6.48, 1.53, 15.67], [6.48, 3.06, 17.83], [4.32, 4.58, 17.83], [4.32, 0.0, 19.99], [6.48, 1.53, 19.99], [6.48, 3.06, 22.15], [4.32, 4.58, 22.15], [4.32, 0.02, 24.28], [6.48, 1.55, 24.35], [6.44, 3.18, 26.45], [4.24, 4.58, 26.36], [4.34, 0.39, 28.22], [6.9, 1.35, 28.39], [4.33, 6.59, 7.59], [6.49, 7.8, 6.86], [6.49, 9.18, 9.08], [4.32, 10.71, 9.25], [4.33, 6.15, 11.41], [6.49, 7.68, 11.32], [6.48, 9.17, 13.51], [4.32, 10.69, 13.51], [4.32, 6.11, 15.67], [6.48, 7.64, 15.67], [6.48, 9.17, 17.83], [4.32, 10.69, 17.83], [4.32, 6.11, 19.99], [6.48, 7.64, 19.99], [6.48, 9.17, 22.15], [4.32, 10.69, 22.15], [4.36, 6.17, 24.24], [6.5, 7.69, 24.35], [6.49, 9.3, 26.46], [4.28, 10.7, 26.44], [4.4, 5.57, 28.75], [6.3, 7.66, 28.56], [4.05, 12.01, 42.43], [8.37, 2.91, 42.43], [1.93, 7.45, 42.58], [6.24, 7.46, 42.58], [5.78, 4.73, 42.38], [6.73, 10.18, 42.4], [2.39, 4.72, 42.39], [1.44, 10.17, 42.39], [8.4, 5.69, 42.38], [4.08, 9.23, 42.38], [8.42, 0.01, 42.34], [4.11, 2.68, 42.33], [8.4, 8.53, 43.54], [4.08, 6.34, 43.53], [1.92, 1.39, 42.75], [6.24, 1.31, 42.77], [4.08, 6.93, 40.89], [8.4, 7.99, 40.9], [6.19, 12.05, 40.44], [6.28, 2.86, 40.41], [1.87, 2.86, 40.42], [1.96, 12.05, 40.43], [8.4, 10.53, 40.06], [4.08, 4.39, 40.06], [8.4, 4.33, 40.15], [4.08, 10.58, 40.15], [2.15, 8.87, 40.07], [1.69, 6.05, 40.07], [6.47, 6.05, 40.07], [6.01, 8.87, 40.07], [4.08, 1.42, 39.94], [8.4, 1.27, 39.94], [8.4, 5.89, 37.86], [4.07, 9.01, 37.86], [6.24, 1.34, 37.86], [1.92, 1.34, 37.86], [1.76, 10.59, 37.86], [2.07, 4.32, 37.86], [6.39, 10.58, 37.86], [6.08, 4.32, 37.86], [4.08, 11.88, 37.86], [8.4, 3.02, 37.86], [4.08, 6.08, 37.86], [8.4, 8.83, 37.86], [4.08, 2.84, 37.86], [8.4, 12.07, 37.86], [6.24, 7.46, 37.86], [1.92, 7.45, 37.86], [8.4, 1.21, 35.71], [4.08, 1.48, 35.71], [1.82, 5.93, 35.61], [2.01, 8.98, 35.61], [6.14, 8.98, 35.61], [6.33, 5.93, 35.62], [4.09, 4.41, 35.54], [8.39, 10.52, 35.54], [4.09, 10.54, 35.54], [8.38, 4.39, 35.54], [6.32, 2.86, 35.31], [6.15, 12.06, 35.28], [2.0, 12.03, 35.39], [1.83, 2.9, 35.42], [8.41, 7.58, 35.38], [4.07, 7.31, 35.37], [4.02, 12.02, 33.22], [8.4, 2.87, 33.27], [1.93, 7.45, 33.11], [6.25, 7.44, 33.12], [6.16, 4.44, 32.97], [6.34, 10.57, 32.89], [2.06, 4.44, 33.05], [1.79, 10.38, 33.11], [8.43, 5.78, 33.24], [4.12, 9.11, 33.27], [8.46, 12.2, 33.29], [4.13, 2.72, 33.34], [8.33, 9.0, 33.29], [4.1, 5.93, 33.23], [1.95, 1.41, 33.19], [6.25, 1.3, 32.91], [4.01, 7.29, 31.05], [8.55, 7.63, 31.12], [6.23, 11.67, 29.93], [6.26, 3.33, 29.66], [1.93, 2.74, 30.83], [2.12, 12.15, 30.97], [8.42, 10.58, 31.07], [4.14, 4.3, 31.07], [8.35, 4.25, 30.97], [4.2, 10.47, 30.99], [2.03, 9.19, 30.6], [1.8, 5.75, 30.57], [6.42, 5.98, 30.64], [6.25, 8.93, 30.64], [4.54, 1.51, 30.85], [8.07, 1.3, 30.85]], "relaxed_positions_A": [[0.0, 0.48, 7.59], [2.17, 1.69, 6.86], [2.17, 3.07, 9.08], [0.0, 4.6, 9.25], [0.01, 0.04, 11.41], [2.16, 1.57, 11.32], [2.16, 3.06, 13.51], [0.0, 4.58, 13.51], [0.0, 0.0, 15.67], [2.16, 1.53, 15.67], [2.16, 3.06, 17.83], [0.0, 4.58, 17.83], [0.0, 0.0, 19.99], [2.16, 1.53, 19.99], [2.16, 3.06, 22.15], [0.0, 4.58, 22.15], [8.6, 0.03, 24.3], [2.14, 1.52, 24.3], [2.03, 3.14, 26.38], [8.57, 4.69, 26.49], [0.52, 11.47, 28.81], [2.07, 1.58, 28.54], [0.0, 6.59, 7.59], [2.17, 7.8, 6.86], [2.17, 9.18, 9.08], [0.0, 10.71, 9.25], [0.01, 6.15, 11.41], [2.16, 7.68, 11.32], [2.16, 9.17, 13.51], [0.0, 10.69, 13.51], [0.0, 6.11, 15.67], [2.16, 7.64, 15.67], [2.16, 9.17, 17.83], [0.0, 10.69, 17.83], [0.0, 6.11, 19.99], [2.16, 7.64, 19.99], [2.16, 9.17, 22.15], [0.0, 10.69, 22.15], [8.61, 6.13, 24.28], [2.16, 7.6, 24.27], [2.23, 9.02, 26.48], [0.11, 10.6, 26.39], [8.54, 6.37, 28.54], [2.35, 7.5, 28.72], [4.33, 0.48, 7.59], [6.49, 1.69, 6.86], [6.49, 3.07, 9.08], [4.32, 4.6, 9.25], [4.33, 0.04, 11.41], [6.49, 1.57, 11.32], [6.48, 3.06, 13.51], [4.32, 4.58, 13.51], [4.32, 0.0, 15.67], [6.48, 1.53, 15.67], [6.48, 3.06, 17.83], [4.32, 4.58, 17.83], [4.32, 0.0, 19.99], [6.48, 1.53, 19.99], [6.48, 3.06, 22.15], [4.32, 4.58, 22.15], [4.33, 0.03, 24.28], [6.47, 1.59, 24.38], [6.4, 3.18, 26.58], [4.21, 4.59, 26.33], [4.35, 0.38, 28.29], [6.97, 1.23, 28.4], [4.33, 6.59, 7.59], [6.49, 7.8, 6.86], [6.49, 9.18, 9.08], [4.32, 10.71, 9.25], [4.33, 6.15, 11.41], [6.49, 7.68, 11.32], [6.48, 9.17, 13.51], [4.32, 10.69, 13.51], [4.32, 6.11, 15.67], [6.48, 7.64, 15.67], [6.48, 9.17, 17.83], [4.32, 10.69, 17.83], [4.32, 6.11, 19.99], [6.48, 7.64, 19.99], [6.48, 9.17, 22.15], [4.32, 10.69, 22.15], [4.36, 6.19, 24.24], [6.49, 7.7, 24.35], [6.48, 9.31, 26.49], [4.27, 10.71, 26.44], [4.41, 5.46, 28.78], [6.24, 7.68, 28.58], [4.05, 12.01, 42.45], [8.36, 2.91, 42.45], [1.92, 7.46, 42.6], [6.23, 7.46, 42.6], [5.78, 4.74, 42.41], [6.72, 10.18, 42.42], [2.39, 4.72, 42.42], [1.43, 10.17, 42.41], [8.4, 5.7, 42.4], [4.08, 9.23, 42.4], [8.41, 0.02, 42.36], [4.1, 2.69, 42.36], [8.4, 8.54, 43.57], [4.08, 6.35, 43.55], [1.91, 1.39, 42.77], [6.23, 1.32, 42.79], [4.08, 6.94, 40.91], [8.4, 8.0, 40.92], [6.19, 12.06, 40.47], [6.28, 2.87, 40.44], [1.86, 2.86, 40.45], [1.96, 12.05, 40.46], [8.39, 10.53, 40.08], [4.07, 4.4, 40.08], [8.39, 4.33, 40.18], [4.07, 10.59, 40.18], [2.14, 8.87, 40.09], [1.68, 6.05, 40.09], [6.47, 6.05, 40.09], [6.01, 8.88, 40.09], [4.07, 1.42, 39.96], [8.39, 1.27, 39.96], [8.39, 5.9, 37.89], [4.07, 9.02, 37.88], [6.23, 1.35, 37.88], [1.91, 1.35, 37.88], [1.75, 10.59, 37.88], [2.07, 4.33, 37.88], [6.39, 10.59, 37.88], [6.08, 4.33, 37.88], [4.07, 11.89, 37.88], [8.39, 3.03, 37.88], [4.07, 6.09, 37.88], [8.39, 8.83, 37.88], [4.07, 2.85, 37.88], [8.39, 12.07, 37.88], [6.23, 7.46, 37.88], [1.91, 7.46, 37.88], [8.39, 1.21, 35.73], [4.07, 1.49, 35.74], [1.81, 5.94, 35.64], [2.01, 8.98, 35.64], [6.13, 8.98, 35.63], [6.33, 5.94, 35.64], [4.08, 4.42, 35.56], [8.38, 10.52, 35.55], [4.08, 10.54, 35.57], [8.38, 4.4, 35.55], [6.33, 2.87, 35.36], [6.14, 12.08, 35.32], [2.01, 12.04, 35.37], [1.81, 2.88, 35.44], [8.4, 7.59, 35.41], [4.07, 7.31, 35.38], [4.0, 12.02, 33.22], [8.37, 2.86, 33.29], [1.95, 7.47, 33.12], [6.29, 7.42, 33.14], [6.19, 4.51, 33.06], [6.36, 10.56, 33.01], [2.1, 4.39, 33.09], [1.82, 10.35, 33.1], [8.49, 5.79, 33.23], [4.16, 9.09, 33.29], [8.53, 12.22, 33.33], [4.23, 2.72, 33.38], [8.36, 8.99, 33.3], [4.09, 5.95, 33.22], [1.98, 1.49, 33.14], [6.28, 1.21, 32.88], [3.98, 7.29, 31.03], [8.56, 7.64, 31.1], [6.21, 11.7, 30.03], [6.23, 3.26, 29.58], [1.96, 2.76, 30.73], [2.13, 12.17, 30.94], [8.41, 10.6, 31.15], [4.17, 4.29, 31.13], [8.31, 4.2, 30.97], [4.16, 10.45, 31.01], [2.0, 9.22, 30.48], [1.77, 5.7, 30.57], [6.44, 5.97, 30.63], [6.22, 8.92, 30.71], [4.51, 1.52, 30.88], [8.11, 1.34, 30.83]], "largest_force_eV_per_A": 0.062}, "notes_on_the_results": {"warnings": ["The Fermi level has reached r²SCAN's own conduction band, whose carriers hold it back, so the barriers are less sure. The edges are read just behind the relaxed atoms.", "The joined cell has rearranged, moving an atom of Pd in Pd₁₃Te₃ by 1.4 Å, and another search could end elsewhere."]}, "run_times": ["structure search with the learned potential PET-MAD and D3 (184 atoms): 383 s on 16 vCPUs (Intel Xeon).", "r²SCAN+rVV10 potentials and edges of a bulk crystal in our DFT code (2 atoms): 6 s on 16 vCPUs (Intel Xeon).", "HSE06 band edges of a bulk crystal in our DFT code (2 atoms): 11 s on 16 vCPUs (Intel Xeon).", "r²SCAN+rVV10 relaxation of a slab in our DFT code, 5 runs (88 to 184 atoms): 57 to 1,507 s each on 16 vCPUs (AMD EPYC, Intel Xeon).", "r²SCAN+rVV10 single point of a slab in our DFT code, 2 runs (184 atoms): 459 to 474 s each on 60 vCPUs (AMD EPYC).", "r²SCAN+rVV10 single point of a slab in our DFT code, 3 runs (88 to 96 atoms): 205 to 302 s each on 16 vCPUs (AMD EPYC, Intel Xeon)."]}